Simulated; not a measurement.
{"property": "local vibrational modes of a defect", "host": "wurtzite AlN", "formula": "AlN", "defect": "O on a site of N paired with Y on a site of Al", "symbol": "O_N–Y_Al", "charge": "-1", "space_group_of_the_host": "P6_3mc", "series": ["Local modes of O on a site of N paired with another defect, in wurtzite AlN", "Local modes of O_N–Y_Al in wurtzite AlN, by charge", "Local modes of O_N–Y_Al(-1) across hosts"], "method": "Every value is calculated by DFT, and not measured, in the plane-wave PAW program VASP 6.6.1, and is in the meta-GGA r²SCAN unless it's under another method's name. The cell has 72 sites, on the lattice of r²SCAN in our DFT code, with one mean-value k-point, a cutoff of 500 eV and the PAW files Al, N_GW_new, O_GW_new and Y_sv. Its charge has a uniform background, and its forces no correction for that. Each run began with a rough one in PBEsol, from neutral atoms, whose mismatch in charge can set off a BRMIX warning there. The form and spin that it starts from were the lowest at this charge in HSE06, in a search of many sites, shapes and spins in our DFT code, on an earlier build, in which this charge is stable for some Fermi levels. That leaves out states whose carrier spreads into the host's bands. Such a search misses a lower form in about 4% of cases. r²SCAN relaxed that start, and moved the light atom (O#1) by ±0.02 Å along three axes. The other force constants began as the perfect supercell's in r²SCAN, with guessed springs for new bonds. Those that a local mode needs were then calculated, by further moves along it, until at least 95% of it lay along calculated moves. That analysis is by our own code. To compare methods, the screened hybrid HSE06 and the GGAs PBEsol and RPBE were each set to relax the defect in that cell, and to move one light atom there along its stiffest axis. All keep that one lattice. Each method's own would change its values. There is no dispersion term, spin–orbit coupling, temperature or zero-point expansion of the lattice.", "lab_check": "For modes of heavier atoms, r²SCAN passed a check against 45 measured lines in semiconductors, with none in an oxide. It found no mode for one. Its harmonic values of the rest were 2.0% off on average and 9% at worst, and its changes between defects in one host were 8% off, with the right sign in 269 of the 270 that were over 3%. HSE06 was about 2% off, and PBEsol and RPBE 3 to 4% too low. Over both H and heavier atoms, 45 isotope shifts were 4.6% off. Most of the measured lines were read in abstracts, reviews and tables, and no mode in a gap of the host's bands was among them.", "known_error": "In 95 defects in oxides, nitrides and other crystals with wide gaps, a cell of about twice this size changed local modes by 0.5% on average and 2.6% at most, but for one that relaxed otherwise. A 2×2×2 k-mesh changed those of about 120 defects by 0.2% on average and 3% at most. Harder PAW files at 950 eV changed 115 defects' modes by 0.5% on average and 7% at most. Moving every atom changed three defects' by at most 0.2%. A mode near a band's edge can count as local in one cell and not in another, and one can be missed if it's weakly localised, above all in a gap, or if it lies mostly on a displaced neighbour. Under 1,000 cm⁻¹ HSE06's values, which come from its forces, are now and then rough. ", "definitions": "A local mode here lies outside the perfect crystal's phonon bands (over 1% above their top, or in a gap and 2.5% clear of them), and has at least 30% of its kinetic energy on the light atoms and their neighbours. The defect's other atoms may have modes of their own, which are given apart, and only where they were calculated and lie over 2% above the bands. The point group is that of the atoms within about 3 Å of the defect, to 0.05 Å. Modes that it makes degenerate are given as one, at their mean, since the cell's shape and its k-points can split them, and can lower the point group too. Wavenumbers are harmonic unless they're called anharmonic, and are for each element's commonest isotope. Whether a mode shows in infrared absorption or Raman scattering isn't calculated. A light atom's force constants and own wavenumbers are with every other atom held, along its three principal axes, and aren't lines of a spectrum. Its quartiles are those of the wavenumbers among which its kinetic energy along that axis is shared once all atoms move. Inside the host's bands these are rough, since they rest mostly on the perfect crystal's force constants, and are no sharp lines. A small v is a vacancy.", "structure_in_r²SCAN": {"shape": "One O lies between the sites, with 3 Al at 1.76 to 1.93 Å and 1 Y at 2.17 Å. One Y lies on a 4-fold site of Al, with 4 N at 2.16 to 2.89 Å and 1 O at 2.17 Å. A 4-fold site of N is empty, 1.13 Å from the O and 1.69 Å from the Y. Those two atoms are 2.17 Å apart.", "point_group": "C1, but within 0.15 Å of Cs", "atoms_Å": {"O#1": "0.000 0.000 0.000", "Al#2": "-1.624 -0.611 -0.321", "Al#3": "1.634 -0.583 -0.352", "Al#4": "0.016 0.317 1.907", "Y#5": "0.011 2.052 -0.718"}, "largest_force_left_eV/Å": 0.006}, "electrons_in_r²SCAN": {"net_spin_μB": 0, "least_gap_within_one_spin_at_the_k_point_eV": 1.73, "energies_of_other_net_spins_above_it_unrelaxed_eV": {"2 μB": 0.92}}, "top_of_the_host's_phonon_bands_in_r²SCAN": "898 cm⁻¹, from the force constants of a perfect cell of 160 sites. Those lack the long-range field of the longest longitudinal optical waves, which may lie higher, or in a gap. Without that field a gap among the optical bands can also close, and a mode in it then isn't listed.", "local_modes": "In r²SCAN none was found about O#1, whose motion is shared among the host's own modes, or only weakly localised.", "light_atoms_in_r²SCAN": [{"atom": "O#1", "neighbours_Å": {"Al#2": 1.764, "Al#3": 1.77, "Al#4": 1.933, "Y#5": 2.174}, "principal_axes": [{"axis": "-1.00 -0.04 0.02", "force_constant_eV/Å²": 33.3, "own_wavenumber_cm⁻¹": 752, "quartiles_cm⁻¹": [620, 900, 900]}, {"axis": "-0.04 0.76 -0.65", "force_constant_eV/Å²": 18.0, "own_wavenumber_cm⁻¹": 553, "quartiles_cm⁻¹": [500, 520, 550]}, {"axis": "0.00 0.65 0.76", "force_constant_eV/Å²": 13.2, "own_wavenumber_cm⁻¹": 474, "quartiles_cm⁻¹": [350, 420, 540]}]}], "own_wavenumber_of_O#1_along_its_stiffest_axis": {"by_method_cm⁻¹": {"r²SCAN": 752, "HSE06": 745, "PBEsol": 731, "RPBE": 738}, "methods'_range_as_%_of_their_mean": 2.9}, "bonds_by_method_Å": {"mean from O#1 to Al#2 and Al#3": {"r²SCAN": 1.767, "HSE06": 1.769, "PBEsol": 1.774, "RPBE": 1.774}}, "host_crystal": {"primitive_cell_Å": ["3.1071 0.0000 0.0000", "-1.5536 2.6908 0.0000", "0.0000 0.0000 4.9789"], "supercell_matrices": {"72 sites": [[-3, -1, -1], [3, 1, -1], [0, -3, 1]]}}, "run_times": ["r²SCAN relaxation, force constants and local modes, in VASP, in the small cell (72 atoms): 967 s on 16 vCPUs (AMD EPYC).", "HSE06 relaxation and displacements, in VASP, in the small cell (72 atoms): 750 s on 16 vCPUs (Intel Xeon).", "PBEsol relaxation and displacements, in VASP, in the small cell (72 atoms): 109 s on 16 vCPUs (AMD EPYC).", "RPBE relaxation and displacements, in VASP, in the small cell (72 atoms): 228 s on 16 vCPUs (Intel Xeon).", "r²SCAN single point at another spin, in VASP, in the small cell (72 atoms): 88 s on 16 vCPUs (AMD EPYC)."]}